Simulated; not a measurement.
{"reaction": "CrO2Cl2 + HCHO → Cr(HCOO)(OH)Cl2", "what": "[3+2] addition in the gas: the H–HCO bond of HCHO splits between two oxo ligands, which reduces the Cr.", "abbreviations": {"HCOO": "formate"}, "about": "One reaction of two uncharged molecules in the gas. The first is a precursor for atomic layer or chemical vapour deposition, a fragment of one or the product of its earlier exchanges, and the other a co-reactant, etchant, by-product or radical that it may meet. Such reactions run where doses overlap, and are only analogues of those on a surface. The reaction was listed by rule, so the same pair may react faster in another way, and its molecules may never have been made. Each is taken as a monomer, though some, such as BH3 and many of Al's, dimerise. Formulas show which atoms are joined, and no multiple bonds.", "method": {"program": "PySCF 2.15.1, in Gaussian basis sets with density fitting. Elements beyond Kr have scalar-relativistic core potentials, and lighter ones no relativity.", "search": "The learned potential OrbMol-v2 searched each molecule's shapes, conformers and spins. It sought the path from random guesses with the bonds half made, and by drawing the free molecules together, and followed each saddle down on both sides. Isomers of one complex are taken to interconvert freely.", "structures": "The lowest few forms of each molecule and the lowest path's saddles were relaxed in ωB97X-D3(BJ), in def2-TZVP with def2-SVP on C and H. So were that path's intermediates, and the reactants' complex and the deepest one where the potential binds them by over 34 kJ/mol, in one whole spin. That functional also gave the harmonic vibrations (by finite differences), the dipoles, the Mayer bond orders and the Hirshfeld charges, whose free atoms are spherical, spin-restricted Hartree–Fock ones.", "energies": "Single points on those structures in def2-TZVPD, with no counterpoise correction. ωB97M-V is the main method, and each molecule has the spin that is lowest in it. Open shells are unrestricted, and so is a singlet saddle, pair's complex or molecule with a partly filled d shell, where ωB97X-D3(BJ) finds that lower. Those states were tested for stability only in that functional, from which the others start. The d⁰ molecules of Cr, Ru and Os were tested too, unless a doubt says otherwise, but are taken as open shells only where all four functionals prefer that by 8 kJ/mol or more, since exact exchange favours it. Other singlet molecules are restricted and untested. r²SCAN has no exact exchange, and usually puts barriers too low. Spin–orbit coupling is left out, but for the levels of free O, OH and halogen atoms, which are from separate first-order PBE0 runs in our DFT code.", "CCSD(T)": "On restricted Hartree–Fock orbitals with a frozen core, in def2-TZVPP, plus MP2's change on going to def2-QZVPP. It isn't extrapolated to a complete basis. Transition metals' outer s and p shells, and the d shells of Ga to Br and In to I, are correlated in these valence bases with no counterpoise correction, which overbinds their saddles and complexes (by up to 26 kJ/mol, or 39%, in a few tests in MP2).", "thermal_terms": "Ideal gases at 1 bar, of rigid rotors with unscaled harmonic vibrations, each in one conformer. The entropy of modes under about 100 cm⁻¹ is damped by Grimme's formula. All the methods share these terms."}, "known_errors": ["Against measurements on small molecules, ωB97M-V missed three of our five marks. Its reaction enthalpies are off by 7 kJ/mol on average (8%) in 27 cases with no transition metal, which passed, and by 20 (24%) in 14 with one, which missed. Its 16 rates of abstraction are off threefold on average, which passed. Its 12 other rates are off twentyfold, and their changes between like cases by 106%, which missed. The worst are its only two of transition metals: Ti(NMe2)4 with NH3 is ten million times too slow, for no known reason, and Fe(CO)4 with H2, which changes spin, 20,000 times too fast. Its 20 activation energies are off by 7 kJ/mol (42%), which missed. In that order CCSD(T), which lacks that Ti case, is off by 6%, 16%, elevenfold, eightfold and 21%. Four more cases have no calculated rate. Nearly all the rates are of silanes and germanes, and none is of Mo, W, Ru, Rh or Ir, nor of an exchange between centres, a silylation, an addition to an oxo or a transfer of O.", "In 47 random cases with a rate, most of them small, a separate search from other random starts gave one over ten times higher in 1 (2%), by 300,000 times, and over ten times lower in 2.", "DFT refines only the potential's lowest saddle for a stage, unless that fails. "], "molecules": {"CrO2Cl2": {"spin": "singlet", "charges_e": ["Cr +0.70"], "dipole_D": 0.34, "symmetry_number": 2}, "HCHO": {"spin": "singlet", "reacting_bonds": ["H–C 1.12 Å, order 0.94"], "dipole_D": 2.44, "symmetry_number": 2}, "Cr(HCOO)(OH)Cl2": {"spin": "triplet", "reacting_bonds": ["H–O 0.97 Å, order 0.91", "C–O 1.31 Å, order 1.19"], "charges_e": ["Cr +0.64", "C +0.21"], "dipole_D": 2.5, "symmetry_number": 1}}, "the_parted_bond_in_the_product": "H–C 4.05 Å, order 0.00", "reaction_enthalpy_at_298_K_kJ_mol": {"ωB97M-V": -310.7, "PW6B95-D3(BJ)": -295.2, "PBE0-D3(BJ)": -296.5, "r²SCAN-D4": -215.9, "CCSD(T)": -218.2, "range": "94.8 kJ/mol, 35% of their mean size", "signs": "agree"}, "of_which_zero_point_kJ_mol": 10.3, "reaction_entropy_at_298_K_J_mol_K": -140.4, "ωB97M-V_reaction_free_energy_at_1_bar_kJ_mol": {"100 °C": -258.1, "200 °C": -244.1, "300 °C": -230.3, "400 °C": -216.8}, "doubts": ["A single product has to lose its energy in collisions, so at a reactor's low pressure the rate can be far lower, or the product may fall apart in another way.", "Some of these results are doubtful; see the notes after them."], "notes_on_the_results": {"doubts": ["The triplet saddle mixes spins (⟨S²⟩ is 2.19 in ωB97M-V, for 2), so one determinant describes it poorly, and nothing was projected out.", "CCSD(T) is unsure for the triplet saddle, whose T1 diagnostic is 0.045.", "The rate is the triplet path's, which the reactants in their lowest spins can reach only by a change of spin. That crossing wasn't calculated, and can make it far slower."]}, "run_times": ["search over shapes, conformers and spins, with the learned potential OrbMol-v2, 3 runs (4 to 9 atoms): 11 to 48 s each on 4 vCPUs (AMD EPYC).", "ωB97X-D3(BJ) relaxations and vibrations, and single points in four functionals, in PySCF, 3 runs (5 to 9 atoms): 191 to 3,190 s each on 8 vCPUs (AMD EPYC, Intel Xeon).", "ωB97X-D3(BJ) relaxations and vibrations, and single points in four functionals, in PySCF (4 atoms): 22 s on 4 vCPUs (AMD EPYC).", "search for a reaction's path, with the learned potential OrbMol-v2, 4 runs (9 atoms): 157 to 318 s each on 16 vCPUs (AMD EPYC, Intel Xeon).", "ωB97X-D3(BJ) saddle search and vibrations, and single points in four functionals, in PySCF, 3 runs (9 atoms): 3,692 to 6,228 s each on 8 vCPUs (AMD EPYC, Intel Xeon).", "CCSD(T) in a triple-zeta basis, and MP2 in that and a quadruple-zeta one, in PySCF (9 atoms): 94 s on 16 vCPUs (AMD EPYC).", "CCSD(T) in a triple-zeta basis, and MP2 in that and a quadruple-zeta one, in PySCF, 3 runs (9 atoms): 5,588 to 10,506 s each on 32 vCPUs (AMD EPYC, Intel Xeon).", "CCSD(T) in a triple-zeta basis, and MP2 in that and a quadruple-zeta one, in PySCF (5 atoms): 278 s on 8 vCPUs (AMD EPYC).", "CCSD(T) in a triple-zeta basis, and MP2 in that and a quadruple-zeta one, in PySCF (4 atoms): 10 s on 4 vCPUs (AMD EPYC)."]}